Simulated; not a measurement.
{"title": "Diffusion of Be through NiSi, as an interstitial", "series": ["Be in silicides, between the sites", "Guests in NiSi, between the sites"], "method": "Plane-wave PAW DFT in our DFT code, in a neutral periodic cell of the ideal crystal, of fixed size, at 0 K, with no zero-point energy or spin–orbit coupling. The learned potential PET-MAD-S 1.6 proposed starting structures, and gives none of the values. r²SCAN relaxed them with quicker settings: a 2×2×2 k-mesh, a smearing of 0.2 eV, coarser grids, larger cores for a host's late metals, and plane waves that fade out around 390 eV. r²SCAN's energies are single points at those structures, on a 6×6×6 mesh (interpolated from a coarser one) with that cutoff at 510 eV and a search for lower electronic and magnetic states, and are extrapolated from a smearing of 0.1 eV to none. PBEsol, RPBE and optB86b-vdW gave single points on the coarse mesh, with spin only where r²SCAN has moments and with those structures stretched to each one's own lattice, and take r²SCAN's correction for the mesh.", "search": "The potential found 8 forms and tried 53 paths between them. r²SCAN then made 14 relaxations, screened the saddles that could matter by single points, and made 5 climbing-image elastic bands, from bent starts. No saddle's vibrations were calculated. The search lets the guest push out a host atom that stays near, but adds no other defect to the ideal crystal. This is diffusion through the perfect lattice, while in a real film grain boundaries are often much faster.", "definitions": "The migration barrier is the highest saddle of the lowest path found on which the guest can travel without end, over the defect's lowest form. The highest saddle over the guest's own element is the solution energy plus the barrier. The guest comes from hexagonal close-packed Be. A relaxation volume is by how much the defect would swell the crystal at a fixed shape (which the bulk modulus also assumes), and directions are on the conventional cell's three axes.", "known_errors": "Interstitials' barriers in compounds haven't been checked against measurements. In tests, a final mesh 1.6 times as dense moved 9 barriers by 0.01 eV on average (0.4% of their size, and 0.03 eV at most), and 21 vacancies' formation energies by 0.03 eV on average (1.4% of their size, and 0.13 eV at most). Cells of twice the size moved 14 barriers by 0.09 eV on average (3.0% of their size, and 0.39 eV at most), and 12 vacancies' formation energies by 0.07 eV on average (2.3% of their size, and 0.29 eV at most). VASP in our DFT code's place moved 7 barriers by 0.01 eV on average (0.3% of their size, and 0.02 eV at most), and 4 vacancies' formation energies by 0.01 eV on average (0.3% of their size, and 0.02 eV at most). The search can miss a lower path or form. Of 53 routes that a test searched again, twice as hard and with other potentials, 4 ended with a saddle or a resting form over 0.1 eV lower, and 2 with one that much higher, by up to 23% of the barrier. ", "host": {"name": "NiSi", "structure": "MnP type", "space_group": "Pnma (62)", "r²SCAN lattice constants, Å": [5.113, 3.343, 5.57], "r²SCAN bulk modulus, GPa": 182, "supercell": "96 sites, at least 11.14 Å from their images", "formation energy, eV per atom": {"r²SCAN": -0.47, "PBEsol": -0.59, "RPBE": -0.46, "optB86b-vdW": -0.49}, "r²SCAN mean Bader charges, e": {"Ni": -0.53, "Si": 0.53}, "r²SCAN chemical potentials, in eV from the pure elements'": {"Ni-rich": {"Ni": 0.0, "Si": -0.95}, "Si-rich": {"Ni": -0.95, "Si": 0.0}}}, "values": {"migration barrier, eV": {"r²SCAN": 1.64, "PBEsol": 1.63, "RPBE": 1.52, "optB86b-vdW": 1.59}, "solution energy, eV": {"r²SCAN": 1.04, "PBEsol": 1.0, "RPBE": 0.96, "optB86b-vdW": 1.03}, "highest saddle over the guest's own element, eV": {"r²SCAN": 2.68, "PBEsol": 2.62, "RPBE": 2.48, "optB86b-vdW": 2.62}, "directions": "That barrier is for travel along [0 1 0] or any equivalent.", "migration barrier within the (1 0 0) plane or any equivalent, eV": {"r²SCAN": 1.81, "PBEsol": 1.93, "RPBE": 1.65, "optB86b-vdW": 1.78}, "migration barrier in all three dimensions, eV": {"r²SCAN": 1.84, "PBEsol": 1.93, "RPBE": 1.7, "optB86b-vdW": 1.78}, "agreement": "r²SCAN, PBEsol, RPBE and optB86b-vdW put the migration barrier from 1.52 to 1.64 eV, a spread of 7% of r²SCAN's value."}, "rates": {"about": "Each is log₁₀ of a rate in s⁻¹, as ν exp(−E/kT) with that functional's energy. ν is 8.9 THz, the frequency in a sine-shaped well of the limiting hop's r²SCAN height, length and mass. That leaves out the entropy and the number of equivalent hops, which can add two or more decades, and an error of 0.1 eV is 0.75 decades at 400 °C.", "one interstitial's passages over the highest saddle": {"100 °C": {"r²SCAN": -9.2, "PBEsol": -9.0, "RPBE": -7.6, "optB86b-vdW": -8.5}, "400 °C": {"r²SCAN": 0.7, "PBEsol": 0.8, "RPBE": 1.5, "optB86b-vdW": 1.0}, "800 °C": {"r²SCAN": 5.3, "PBEsol": 5.3, "RPBE": 5.8, "optB86b-vdW": 5.5}}}, "the lowest form, in r²SCAN": {"form": "The guest lies off the sites, 1.92 Å from the nearest.", "guest's nearest atoms' distances, Å": {"Si": [2.13, 2.14, 2.15, 2.19], "Ni": [2.15, 2.28, 2.28, 2.29, 2.29, 2.42]}, "guest's Bader charge, e": 1.57, "guest's Bader volume, Å³": 1.7, "guest's moment, μB": 0.0, "relaxation volume, Å³": 8.2, "atoms around the guest (x y z from it, Å)": "Si -0.11 -1.84 -1.07; Si -0.12 1.85 -1.07; Ni 1.47 0.00 -1.57; Si 0.65 0.00 2.05; Si -2.19 0.00 0.03; Ni -1.02 -1.62 1.22; Ni -1.02 1.63 1.22; Ni 1.50 1.63 0.57; Ni 1.50 -1.63 0.57; Ni -1.08 0.00 -2.16; Si 3.16 0.00 -0.04"}, "the highest saddle, in r²SCAN": {"on a hop in which": "the guest moves 1.79 Å and an atom of Si moves 1.6 Å", "guest's nearest atoms' distances, Å": {"Ni": [2.05, 2.13, 2.34, 2.37], "Si": [2.12, 2.25]}, "guest's Bader charge, e": 1.55, "guest's Bader volume, Å³": 2.2, "guest's moment, μB": 0.0, "relaxation volume, Å³": 11.3, "atoms around the guest (x y z from it, Å)": "Ni 0.83 -0.43 -1.83; Si -0.52 -0.46 2.00; Ni -1.80 -0.42 -1.06; Si 1.80 1.26 -0.50; Ni 0.87 1.31 1.74; Ni -1.70 1.26 1.08; Si 1.68 -2.05 -0.44; Si -0.79 1.23 -2.29; Ni 0.88 -2.19 1.78; Ni -1.71 -2.16 1.09; Si -0.09 2.93 0.45; Si -0.80 -2.09 -2.28; Si 2.49 -0.42 2.34"}, "path": {"about": "Energies here are r²SCAN's with the quicker settings, over form A, which is the lowest with the final ones. These hops can be repeated without end, and each round advances the guest by 3.34 Å along [0 1 0] on average.", "forms": {"A": {"energy, eV": 0.0, "form": "The guest lies off the sites, 1.92 Å from the nearest."}, "B": {"energy, eV": 1.59, "form": "The guest is on a site of Si, 0.41 Å from its centre. An atom of Si lies off the sites, 2.12 Å from the guest."}}, "hops": [{"from": "A", "to": "B", "in which": "the guest moves 1.79 Å and an atom of Si moves 1.6 Å", "top, eV": 1.64}, {"from": "B", "to": "A", "in which": "the guest moves 1.79 Å and an atom of Si moves 1.6 Å", "top, eV": 1.64}]}, "run_times": ["r²SCAN relaxation of the perfect supercell, in our DFT code (96 atoms): 26 s on 16 vCPUs (AMD EPYC).", "r²SCAN single points at the full cutoff, on the fine mesh with a search for lower electronic states, and on the coarse mesh, in our DFT code (96 atoms): 934 s on 16 vCPUs (AMD EPYC).", "single points in PBEsol, RPBE, optB86b-vdW, in our DFT code (96 atoms): 66 s on 8 vCPUs (AMD EPYC).", "relaxations of a reference crystal or molecule in each functional, in our DFT code, 8 runs (1 to 8 atoms): 6 to 66 s each on 8 vCPUs (AMD EPYC).", "a search for forms and paths with the learned potential PET-MAD-S 1.6, which only proposes structures (97 atoms): 635 s on 8 vCPUs (Intel Xeon).", "a stretch of the search for the lowest path, which is many r²SCAN relaxations and elastic bands, in our DFT code (97 atoms): 94 s on one H100.", "r²SCAN single points at the full cutoff, on the fine mesh with a search for lower electronic states, and on the coarse mesh, in our DFT code, 4 runs (97 atoms): 37 to 43 s each on one H100.", "single points in PBEsol, RPBE, optB86b-vdW, in our DFT code (97 atoms): 31 s on one H100."]}